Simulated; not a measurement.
{"reaction": "Si(CH3)3(NHSi(CH3)3) + cyclo[NHSiH2NHSiH2] → Si(CH3)3(NHSiH2NHSiH2NHSi(CH3)3)", "site": "cyclo[NHSiH2NHSiH2] stands for a silazane ring of two Si. The surface is silicon nitride.", "what": "Exchange, which opens the ring. It breaks Si–N and Si–N, and makes Si–N and Si–N.", "about": "In area-selective deposition, unwanted growth often starts at a few sites or flaws of the surface that should stay bare. This is one first reaction at such a site, of a precursor, a fragment of one, an inhibitor, a co-reactant or a by-product. The second reactant is a small molecule that stands for one site of a surface, and its other groups only cap the bonds that would go on into the solid. It's free in the gas, so it lacks the solid's stiffness, crowding and neighbouring sites, and a cap that bends round and binds can set a value or a trend. Each molecule is taken as a monomer, though some dimerise, as many of Al's do. The entropies and rates are those of two free molecules, so they don't give a chance of sticking to a surface. The reaction was listed by rule, so the same pair may react faster in another way, and its molecules may never have been made. A complex may be held by a cap, and needn't be the lowest. Formulas show which atoms were joined at the start, and no multiple bonds.", "method": {"program": "PySCF 2.15.1, in Gaussian basis sets with density fitting. Elements beyond Kr have scalar-relativistic core potentials, and lighter ones no relativity.", "search": "The learned potential OrbMol-v2 searched each molecule's shapes, conformers and spins. It sought the path from random guesses with the bonds half made, and by drawing the free molecules together, and followed each saddle down on both sides. Isomers of one complex are taken to interconvert freely.", "structures": "The lowest few forms of each molecule and the lowest path's saddles were relaxed in ωB97X-D3(BJ), in def2-TZVP with def2-SVP on C and H. So were that path's intermediates, and the reactants' complex and the deepest one where the potential binds them by over 34 kJ/mol, in one whole spin. That functional also gave the harmonic vibrations (by finite differences), the dipoles, the Mayer bond orders and the Hirshfeld charges, whose free atoms are spherical, spin-restricted Hartree–Fock ones.", "energies": "Single points on those structures in def2-TZVPD, with no counterpoise correction. ωB97M-V is the main method, and each molecule has the spin that is lowest in it. Open shells are unrestricted, and so is a singlet saddle, pair's complex or molecule with a partly filled d shell, where ωB97X-D3(BJ) finds that lower. Those states were tested for stability only in that functional, from which the others start. The d⁰ molecules of Cr, Ru and Os were tested too, unless a doubt says otherwise, but are taken as open shells only where all four functionals prefer that by 8 kJ/mol or more, since exact exchange favours it. Other singlet molecules are restricted and untested. r²SCAN has no exact exchange, and usually puts barriers too low. Spin–orbit coupling is left out, but for the levels of free O, OH and halogen atoms, which are from separate first-order PBE0 runs in our DFT code.", "thermal_terms": "Ideal gases at 1 bar, of rigid rotors with unscaled harmonic vibrations, each in one conformer. The entropy of modes under about 100 cm⁻¹ is damped by Grimme's formula. All the methods share these terms.", "rates": "Transition-state theory from the free reactants over each saddle, with Eckart's tunnelling. That is in series with their meeting, as hard spheres 5 Å across, and with the products' parting, by detailed balance with such a meeting (or for a single product, with its falling apart at kT/h). They're forward rates, in the limit of high pressure, with any complex in a steady state. An error of 10 kJ/mol changes one eightfold at 300 °C. The shared entropies' error can be tenfold too, and isn't in the spread."}, "known_errors": ["Against measurements on small molecules, ωB97M-V missed three of our five marks. Its reaction enthalpies are off by 7 kJ/mol on average (8%) in 27 cases with no transition metal, which passed, and by 20 (24%) in 14 with one, which missed. Its 16 rates of abstraction are off threefold on average, which passed. Its 12 other rates are off twentyfold, and their changes between like cases by 106%, which missed. The worst are its only two of transition metals: Ti(NMe2)4 with NH3 is ten million times too slow, for no known reason, and Fe(CO)4 with H2, which changes spin, 20,000 times too fast. Its 20 activation energies are off by 7 kJ/mol (42%), which missed. In that order CCSD(T), which lacks that Ti case, is off by 6%, 16%, elevenfold, eightfold and 21%. Four more cases have no calculated rate. Nearly all the rates are of silanes and germanes, and none is of Mo, W, Ru, Rh or Ir, nor of an exchange between centres, a silylation, an addition to an oxo or a transfer of O.", "In 47 random cases with a rate, most of them small, a separate search from other random starts gave one over ten times higher in 1 (2%), by 300,000 times, and over ten times lower in 2.", "DFT refines only the potential's lowest saddle for a stage, unless that fails. ", "No site's model was checked against a measurement on a surface. So a small difference between two sites may be chance."], "molecules": {"Si(CH3)3(NHSi(CH3)3)": {"spin": "singlet", "reacting_bonds": ["Si–N 1.73 Å, order 1.08"], "charges_e": ["Si +0.42"], "dipole_D": 0.46, "symmetry_number": 2}, "cyclo[NHSiH2NHSiH2]": {"spin": "singlet", "reacting_bonds": ["Si–N 1.73 Å, order 1.05"], "charges_e": ["Si +0.42"], "dipole_D": 0.0, "symmetry_number": 4}, "Si(CH3)3(NHSiH2NHSiH2NHSi(CH3)3)": {"spin": "singlet", "reacting_bonds": ["Si–N 1.74 Å, order 1.04", "Si–N 1.72 Å, order 1.10"], "charges_e": ["Si +0.42", "Si +0.40"], "dipole_D": 1.73, "symmetry_number": 1}}, "the_parted_bond_in_the_product": "Si–N 4.01 Å, order 0.02", "reaction_enthalpy_at_298_K_kJ_mol": {"ωB97M-V": -110.2, "PW6B95-D3(BJ)": -103.9, "PBE0-D3(BJ)": -111.9, "r²SCAN-D4": -111.3, "range": "8.0 kJ/mol, 7% of their mean size", "signs": "agree"}, "of_which_zero_point_kJ_mol": 6.5, "reaction_entropy_at_298_K_J_mol_K": -162.8, "ωB97M-V_reaction_free_energy_at_1_bar_kJ_mol": {"100 °C": -48.3, "200 °C": -30.3, "300 °C": -12.3, "400 °C": 5.7}, "paths": [{"whole_spin": "singlet", "tries": 176, "path": "The lowest found. A lower one may exist.", "stages": [{"saddle_between": "the reactants' complex and the product, by descents on the potential, whose saddle is like this one", "imaginary_mode_cm-1": "110i", "enthalpy_over_the_free_reactants_at_298_K_kJ_mol": {"ωB97M-V": 72.3, "PW6B95-D3(BJ)": 66.2, "PBE0-D3(BJ)": 66.1, "r²SCAN-D4": 74.1, "range": "8.0 kJ/mol, 11% of their mean size", "signs": "agree"}, "of_which_zero_point_kJ_mol": 17.1, "entropy_at_298_K_J_mol_K": -231.1, "parting": ["Si–N 2.03 Å, order 0.59", "Si–N 2.33 Å, order 0.32"], "forming": ["Si–N 1.94 Å, order 0.74", "Si–N 1.81 Å, order 0.81"], "charge_on_the_first_reactants_atoms_e": 0.1, "structure_Å": "C 0.00 0.00 0.00; H -0.86 0.50 0.48; H 0.11 0.41 -1.02; H 0.91 0.27 0.57; Si -0.14 -1.86 -0.02; C 1.42 -2.53 -0.80; H 1.45 -3.63 -0.81; H 2.29 -2.18 -0.23; H 1.53 -2.19 -1.84; C -0.33 -2.51 1.71; H -0.39 -3.61 1.74; H 0.56 -2.21 2.29; H -1.21 -2.10 2.22; N -1.53 -2.36 -1.06; H -1.37 -1.88 -1.95; Si -3.39 -1.89 -0.41; C -3.18 -0.31 -1.52; H -2.26 0.27 -1.35; H -4.03 0.37 -1.35; H -3.21 -0.57 -2.60; C -5.08 -2.33 -1.15; H -4.97 -3.01 -2.01; H -5.73 -2.83 -0.42; H -5.59 -1.43 -1.51; C -3.51 -1.01 1.26; H -4.36 -0.32 1.19; H -2.62 -0.40 1.48; H -3.69 -1.68 2.12; N -3.14 -3.67 0.32; H -2.88 -3.68 1.29; Si -1.52 -4.16 -1.30; H -0.69 -4.77 -0.23; H -0.66 -4.24 -2.53; N -2.94 -5.02 -1.76; H -2.99 -5.56 -2.61; Si -3.86 -5.10 -0.31; H -3.53 -6.26 0.57; H -5.32 -5.16 -0.56"}]}], "rates": {"°C": [100, 200, 300, 400], "log10_rate_constant_cm3_per_molecule_and_s": {"ωB97M-V": [-28.6, -26.3, -24.7, -23.6], "PW6B95-D3(BJ)": [-27.7, -25.6, -24.2, -23.1], "PBE0-D3(BJ)": [-27.7, -25.6, -24.1, -23.1], "r²SCAN-D4": [-28.8, -26.5, -24.9, -23.7], "range": [1.1, 0.9, 0.8, 0.6]}, "ωB97M-V_log10_chance_per_collision": [-19.1, -16.8, -15.3, -14.2], "ωB97M-V_limited_at_300_°C_by": "a saddle", "ωB97M-V_tunnelling_factor_at_the_highest_saddle": [1.0, 1.0, 1.0, 1.0]}, "doubts": ["Some of these results are doubtful; see the notes after them."], "notes_on_the_results": {"doubts": ["cyclo[NHSiH2NHSiH2] has an imaginary mode, of 164i cm⁻¹, which is counted as real. A lower structure may lie near."]}, "run_times": ["search over shapes, conformers and spins, with the learned potential OrbMol-v2, 2 runs (28 to 38 atoms): 100 to 233 s each on 16 vCPUs (AMD EPYC).", "ωB97X-D3(BJ) relaxations and vibrations, and single points in four functionals, in PySCF, 2 runs (10 to 28 atoms): 187 to 2,268 s each on 8 vCPUs (AMD EPYC).", "search over shapes, conformers and spins, with the learned potential OrbMol-v2 (10 atoms): 28 s on 4 vCPUs (AMD EPYC).", "ωB97X-D3(BJ) relaxations and vibrations, and single points in four functionals, in PySCF (38 atoms): 3,766 s on 32 vCPUs (AMD EPYC).", "search for a reaction's path, with the learned potential OrbMol-v2, 2 runs (38 atoms): 1,459 to 3,071 s each on 16 vCPUs (AMD EPYC, Intel Xeon).", "ωB97X-D3(BJ) saddle search and vibrations, and single points in four functionals, in PySCF (38 atoms): 3,405 s on 32 vCPUs (AMD EPYC)."]}